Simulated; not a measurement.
{"property": "binding of a point defect to a dislocation", "host": "W", "host_structure": "bcc", "dislocation": "1/2⟨111⟩ edge dislocation", "burgers_vector": "1/2⟨111⟩, 2.73 Å long", "line": "⟨112⟩", "glide_plane": "{110}", "defect": "Pd in place of W", "series": ["Substitutes for W, and its vacancy, at the 1/2⟨111⟩ edge dislocation in W, by defect", "Pd in place of W at the dislocations of W, by dislocation", "Substitutional Pd at the 1/2⟨111⟩ edge dislocation in bcc elements, by host"], "definition": "The defect's energy in the perfect crystal less that at its best place found at the core, each over the same cell without it, so that a positive value means attraction. The defect is defined by the atoms added and removed, and may take any shape.", "cell": "A periodic cell of 609 atoms, 7.7 Å long along the line, has two straight dislocations of opposite sign. Each lies 24 Å from the nearest other, and the cell was strained to cancel its mean normal stresses across the line, which leaves shear stresses of up to 0.2 GPa. One dislocation takes the defect.", "method": "Plane-wave PAW DFT in our DFT code, at 0 K, with no vibrations or spin–orbit coupling. Every run has a cutoff of 330 eV (the middle of its fade, and below the program's default for many elements), with our DFT code's larger frozen core for W, and Gaussian smearing of 0.25 eV. PBEsol relaxed the structures, at its own lattice. The values in r²SCAN and RPBE are single points on those, scaled to each one's own volume. Each supercell's energy follows our DFT code's search for lower electronic states, magnetic ones included. The reference is a perfect supercell of 216 atoms with the same length along the line. Forces are under 0.02 eV/Å, with the atoms over 11 Å across the line from the defect held, on a 1×1×2 k-mesh that is shifted by a quarter step. Half-shifted meshes of 2×2×8 and 3×3×8 in the two cells, run from the same moments with no new search, change PBEsol's binding by +0.06 eV, which is added to each method's value. They also decide between places within 0.08 eV.", "search": "At the core the learned potential PET-MAD made 48 relaxations, from unlike sites and from random leaps. DFT relaxed 6 structures: the lowest of those and some sites picked for their strain or bonding. The perfect crystal was searched likewise, with 1 in DFT.", "known_errors": "This kind of calculation narrowly missed its check against measurements. r²SCAN gave 9 of 13 bindings within a factor of 1.5 (median error 18%), while H in Al, N in Fe, O in Ta and Ag in Al were 36 to 70% too weak. Differences between like cases had 13 of 16 signs right, but a median error of 53%, where 50% was allowed. That covers only the hosts Al, Fe, Ni, Cu, Ag, Ta and W. In a test with embedded-atom potentials, this cell bound a vacancy 6% more strongly in W and 2% more strongly in Fe than a cell over twice as wide. In 5 DFT repeats, a line at least half as long again changed the binding by 0.015 eV (3%) on average. In 11 random cases, a search twice as wide and from another seed changed none by over 0.03 eV (3%). On nine bindings in Al, Cu, Mo and W, eight of them in smaller cells, r²SCAN in VASP differed by 0.012 eV (2%) on average, and by at most 0.035 eV (9%). On 27 in Al, Nb and Ta it differed by 0.029 eV (4%) on average, and most for Fe, whose moments differed too: by 0.12 eV (14%) in Ta, and by 0.23 eV in Nb, where our DFT code found no binding. In 58 tests of r²SCAN, PBEsol and RPBE on small cells, these settings gave forces within 0.5% of those at 600 eV with the default cores.", "binding_energy_eV": {"PBEsol": 1.3, "r²SCAN": 1.43, "RPBE": 1.23}, "agreement": "All find attraction. They span 0.20 eV, or 15% of their mean size.", "by_place": {"about": "PBEsol's binding at each unlike place that it relaxed, on the relaxations' mesh, plus the finer meshes' change of the best place's binding. So the other rows can be 0.1 eV off.", "columns": ["x from the core's middle (Å)", "y", "the clean site's volume (% over the crystal's)", "nearest atoms", "binding (eV)"], "rows": [[-0.2, -0.7, -2.8, "12 W at 2.51–3.05 Å", 1.3], [0.7, -0.7, -3.0, "12 W at 2.51–3.07 Å", 1.27], [-1.1, -0.7, -2.9, "12 W at 2.51–3.08 Å", 1.21], [0.3, 1.8, 16.7, "11 W at 2.68–3.33 Å", 1.09], [-0.2, -2.9, -5.0, "14 W at 2.64–3.17 Å", 0.15], [-4.7, -14.0, -0.1, "14 W at 2.75–3.14 Å", -0.03, "between the dislocations"]]}, "structures_in_PBEsol": {"about": "Of the main states. Atoms are given in Å from the guest, with z along the line, and at the core y normal to {110}. The crystal's nearest neighbours are 2.73 Å apart. A Löwdin charge depends on its basis, and suits only a comparison of the two places.", "clean_core": {"atoms_unlike_the_crystal's_by_common_neighbour_analysis_in_7.73_ang_of_line": {"other": 12}}, "at_the_core": {"ang_from_the_core's_middle": 0.7, "side": "the extra half-plane's (compressed)", "clean_site's_Voronoi_volume_percent_over_the_crystal's": -2.8, "nearest_atoms": "12 W at 2.51–3.05 Å", "ang_off_its_site": 0.05, "host_atoms_that_moved_over_0.3_bonds": 0, "Lowdin_charge_e": 0.35, "moment_added_to_the_cell_muB": 0.0, "atoms": ["Pd 0.00 0.00 0.00", "W 2.50 0.16 0.12", "W -2.50 0.18 -0.10", "W 0.87 -2.20 -1.28", "W -0.88 -2.19 1.29", "W 0.65 2.36 1.31", "W -0.82 0.05 -2.65", "W -0.70 2.36 -1.29", "W 0.82 0.04 2.65", "W 1.64 0.08 -2.43", "W -1.64 0.09 2.44", "W -1.73 -2.14 -1.29", "W 1.73 -2.15 1.30", "W 2.76 2.46 -1.23", "W -2.78 2.48 1.24"]}, "in_the_perfect_crystal": {"nearest_atoms": "14 W at 2.76–3.13 Å", "ang_off_its_site": 0.01, "host_atoms_that_moved_over_0.3_bonds": 0, "Lowdin_charge_e": 0.33, "moment_added_to_the_cell_muB": 0.0, "atoms": ["Pd 0.00 0.00 0.00", "W 0.92 -2.25 -1.31", "W 0.92 0.01 2.61", "W -0.92 -2.26 1.31", "W 2.77 0.01 0.00", "W -0.92 2.26 1.30", "W -0.92 0.01 -2.61", "W -2.77 0.01 -0.01", "W 0.92 2.27 -1.31", "W -1.80 0.00 2.53", "W 1.80 0.01 -2.53", "W 1.80 -2.20 1.27", "W -1.80 -2.20 -1.28", "W 1.80 2.21 1.27", "W -1.80 2.21 -1.28"]}}, "run_times": ["PBEsol relaxation of the host alone in the dipole's cell, with a search for lower electronic states, in our DFT code (609 atoms): 160 s on one H200.", "a search of a defect's sites and shapes, with the learned potential PET-MAD, 2 runs (216 to 609 atoms): 95 to 342 s each on 16 vCPUs (AMD EPYC).", "PBEsol relaxation of the defect in the dipole's cell, with a search for lower electronic states, in our DFT code, 6 runs (609 atoms): 125 to 142 s each on one H100.", "PBEsol single point of the host alone in the dipole's cell, on a finer mesh, in our DFT code (609 atoms): 91 s on one H200.", "PBEsol single point of the defect in the dipole's cell, on a finer mesh, in our DFT code, 2 runs (609 atoms): 90 to 100 s each on one H100.", "r²SCAN single point of the defect in the dipole's cell, with a search for lower electronic states, in our DFT code (609 atoms): 205 s on one H100.", "r²SCAN single point of the host alone in the dipole's cell, with a search for lower electronic states, in our DFT code (609 atoms): 192 s on one H200.", "RPBE single point of the defect in the dipole's cell, with a search for lower electronic states, in our DFT code (609 atoms): 108 s on one H100.", "RPBE single point of the host alone in the dipole's cell, with a search for lower electronic states, in our DFT code (609 atoms): 109 s on one H200.", "PBEsol relaxation of the host alone in the perfect supercell, with a search for lower electronic states, in our DFT code (216 atoms): 879 s on 8 vCPUs (AMD EPYC).", "PBEsol relaxation of the defect in the perfect supercell, with a search for lower electronic states, in our DFT code (216 atoms): 49 s on one H100.", "PBEsol single point of the host alone in the perfect supercell, on a finer mesh, in our DFT code (216 atoms): 26 s on one H200.", "PBEsol single point of the defect in the perfect supercell, on a finer mesh, in our DFT code (216 atoms): 25 s on one H100.", "r²SCAN single point of the defect in the perfect supercell, with a search for lower electronic states, in our DFT code (216 atoms): 29 s on one H100.", "r²SCAN single point of the host alone in the perfect supercell, with a search for lower electronic states, in our DFT code (216 atoms): 1,447 s on 8 vCPUs (AMD EPYC).", "RPBE single point of the defect in the perfect supercell, with a search for lower electronic states, in our DFT code (216 atoms): 21 s on one H100.", "RPBE single point of the host alone in the perfect supercell, with a search for lower electronic states, in our DFT code (216 atoms): 934 s on 8 vCPUs (AMD EPYC)."]}